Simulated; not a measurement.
{"material": "P-6m2 WC(11-20) on P2/c Lu₂WO₆(100)", "family": "metals on semiconductors and insulators", "design": {"substrate": "Lu2WO6", "film": "WC", "fit": 1}, "method": "One abrupt interface between two stoichiometric slabs in vacuum, at 0 K, with the film strained to the substrate. Indices are on the axes of each space group's standard setting. Each crystal was relaxed beforehand in r²SCAN+rVV10 in VASP. The learned potential PET-MAD ranked its faces and endings, and with D3 chose the arrangement, and but for magnetic metals and some other magnets set the film's thinning and inner displacements and each slab's far face, which DFT holds as they are. r²SCAN+rVV10 in our DFT code (PAW, 480 eV, dipole correction) relaxed up to 6 Å on each side of the interface, and the same atoms of each slab alone, for up to three pairs of endings. The values are those of the pair with the highest work of separation less the cost of its two cuts, which is the potential's less what the bare slabs gain in DFT. Band edges are those of the unstrained bulk crystals in HSE06, plus any spin–orbit shift from r²SCAN in VASP, lined up by the atoms' potentials in each slab's middle, and followed to the interface along any field there.", "check_against_measurements": {"summary": "The barriers were compared with published measurements on 249 pairs, whatever face was measured and with a pair's two barriers related by its measured gap, and were 0.45 eV off for electrons and 0.53 for holes (root mean square), with the largest misses on wide gaps. Their differences between two substrates under one metal beat predicting none, though for electrons only narrowly without the gaps of over 5 eV, but those between two metals on one substrate didn't: they were 0.44 eV off against 0.38, though 70% of those measured at 0.2 eV or more had the right sign. The works were compared with those of 62 pairs, mostly from liquid drops on ceramics or glass and then raised by 28% (the median by which the solid metals' calculated surface energies exceed their liquids' measured surface tensions), and were 0.76 J/m² too high on average, most of all on nitrides, SiC and diamond, and their differences were worse than predicting none (1.04 against 0.54 J/m²). The dipole is unchecked. Where two metals' barriers were calculated to differ by 0.65 eV or more, the measured difference was typically a third of that, so a ranking of metals is the calculation's, and may not hold in real contacts. The 25 electron barriers that were calculated at 0.6 eV or less, with 1.5 eV or more for holes, were 0.5 eV too low on average. About a fifth of the library was added after this comparison: most of its magnets, ordered alloys and semimetals, every crystal of over 24 atoms, and those with Pr, Nd or a noble gas. Eleven electron barriers with those metals, seven of them Cr's, were then 0.77 eV off, or 0.43 without Cr on BN, which was 2.2 eV too low. Three more were stopped unfinished.", "properties": {"electron barrier": {"bar": "missed, with an error in a change of substrate of 0.63 eV, against a bar of 0.40 and 1.31 for predicting no change", "least_change_taken_as_resolved": "0.65 eV"}, "hole barrier": {"bar": "missed, with an error in a change of substrate of 0.80 eV, against a bar of 0.40 and 1.71 for predicting no change", "least_change_taken_as_resolved": "0.8 eV"}}, "failed": {"a barrier's change between two metals on one substrate": "an error of 0.44 eV, against a bar of 0.40 and 0.38 for predicting no change", "work of separation": "an error in a change of 1.04 J/m², against a bar of 0.45 and 0.54 for predicting no change"}}, "known_limit": "Against measurements of liquid metals on crystals with a gap, this method's works of separation did worse than predicting no change. They are those of ideal, clean faces, and can be many times the measured ones, above all on diamond, SiC and nitrides. Where our DFT code holds a lanthanide's 4f shell in the core, it uses pslibrary's PAW files with an added f projector. That projector was set by agreement with VASP, so a repeat in VASP isn't wholly independent.", "warnings": ["The 4f electrons of Lu are held in the core, as for a trivalent atom, by pslibrary's PAW files with an added f projector that was set by agreement with VASP.", "Only those faces of Lu₂WO₆ that have small cells were tried, so it may have one of lower energy.", "Nothing tests how far the two crystals would react in time, or whether this interface could be grown. Other faces, endings or oxygen contents can give very different values."], "caution": "Some of these results are doubtful; see the notes after them.", "substrate": {"formula": "Lu2WO6", "space_group": "P2/c", "lattice_lengths_A": [7.454, 5.209, 11.105], "face": "(100)", "cells_in_the_ending": 1, "outer_planes_before_relaxing": "LuO₂, O₂ at 1.1 Å, W₂O₂ at 1.7 Å, Lu₂O₂ at 2.2 Å (the cut goes through a plane of Lu₂O₄, and leaves it partly filled, with LuO₂)", "on_the_relaxed_bare_face": "each element's outermost atom lies at a depth of 0.0 Å for O, 0.4 Å for Lu and 1.5 Å for W", "hse06_gap_eV": 4.74, "r2scan_rvv10_gap_without_spin_orbit_coupling_eV": 3.73, "spin_orbit_coupling_included": true, "bare_ionisation_energy_eV": 7.96, "bare_electron_affinity_eV": 3.21}, "film": {"formula": "WC", "space_group": "P-6m2", "lattice_lengths_A": [2.905, 2.905, 2.833], "face": "(11-20)", "cells_in_the_ending": 1, "outer_planes_before_relaxing": "WC, WC at 1.5 Å, WC at 2.9 Å", "on_the_relaxed_bare_face": "each element's outermost atom lies at a depth of 0.0 Å for W and 0.1 Å for C", "note": "The lattice lengths are the unstrained crystal's, and the bare levels the strained film's.", "bare_work_function_eV": 4.88}, "fit": "4 cells of WC(11-20) on 1 of Lu₂WO₆(100), with [1-100] along [010], in 57.8 Å² and 172 atoms; the film is strained by +3.5% and −2.0% in the plane and −0.4% along its normal", "values": {"electron_barrier_eV": 0.87, "hole_barrier_eV": 3.87, "work_of_separation_J_per_m2": 2.29, "shortest_distance_across_A": 2.02, "interface_dipole_eV": 0.8}, "standard_errors": {}, "definitions": {"electron_barrier_eV": "The substrate's conduction edge less the Fermi level.", "hole_barrier_eV": "The Fermi level less the substrate's valence edge.", "work_of_separation_J_per_m2": "The energy to part the interface into two relaxed slabs, with the film still strained.", "shortest_distance_across_A": "The shortest distance between an atom of the substrate and one of the film.", "interface_dipole_eV": "How far joining raises the film's levels against the substrate's, from where a common vacuum level puts them."}, "search": ["the learned potential PET-MAD, with D3's dispersion, relaxed 32 placings of 2 pairs of endings, and has a work of separation of 2.22 J/m² for this one", "Lu₂WO₆ ends, before relaxing and in one cell of its face, in LuO₂, O₂ at 1.1 Å, W₂O₂ at 1.7 Å, Lu₂O₂ at 2.2 Å (the cut goes through a plane of Lu₂O₄, and leaves it partly filled, with LuO₂)", "WC ends, before relaxing and in one cell of its face, in WC, WC at 1.5 Å, WC at 2.9 Å"], "other_endings": ["in the same DFT with Lu₂WO₆ ending in another arrangement of the same planes, which ranks 0.38 J/m² behind: electron barrier 0.49 eV, hole barrier 4.25 eV, dipole +0.77 eV and work of separation 1.84 J/m², with a bare ionisation energy of 8.37 eV for Lu₂WO₆ and W–O nearest across (its joined cell's furthest atom, of O, moved 0.88 Å)"], "bonding": "shortest distance across 2.02 Å (W–O, the film's atom first); contacts within 1.17 times their covalent radii and 0.7 Å of both atoms' shortest: W–O 12.1 per nm² at 2.02–2.46 Å, C–W 1.7 per nm² at 2.08 Å, C–Lu 3.5 per nm² at 2.29–2.67 Å", "structure": {"cell_A": [[5.209, 0.0, 0.0], [0.0, 11.105, 0.0], [0.0, 0.0, 48.0]], "symbols": "O Lu O O O O O W W O O Lu Lu O O O O Lu Lu O O O O Lu Lu O O W W O O O O O O Lu Lu O O O O O O W W O O Lu Lu O O O O Lu Lu O O O O Lu Lu O O W W O O O O O O Lu Lu O O O O O O W W O O Lu Lu O O O O Lu Lu O O O O Lu Lu O O W W O O O O O Lu O W C W C W C W C W C W C W C W C W C W C W C W C W C W C W C W C W C W C W C W C W C W C W C W C W C W C W C W C W C W C W C W C", "substrate_atoms": 108, "positions_from_the_learned_potential_A": [[4.79, 1.45, 7.33], [0.75, 3.29, 7.69], [4.37, 4.45, 7.57], [1.75, 5.36, 8.15], [2.9, 10.81, 8.15], [2.58, 2.43, 8.88], [2.7, 7.94, 9.1], [1.39, 6.66, 9.33], [3.88, 1.04, 8.81], [0.24, 8.17, 9.39], [5.13, 2.8, 9.59], [1.64, 9.89, 9.66], [3.66, 4.36, 9.48], [0.02, 0.21, 9.8], [5.15, 5.83, 10.22], [2.48, 6.04, 10.71], [2.74, 0.49, 10.64], [1.26, 2.02, 11.1], [4.03, 7.63, 11.05], [2.82, 3.53, 11.53], [2.41, 9.06, 11.53], [5.1, 9.32, 12.09], [0.19, 3.72, 12.24], [3.56, 10.86, 12.52], [1.63, 5.26, 12.6], [5.03, 1.34, 12.59], [0.19, 6.94, 12.64], [3.93, 3.01, 13.12], [1.28, 8.57, 13.12], [2.7, 7.25, 13.2], [2.5, 1.69, 13.2], [3.39, 4.67, 13.77], [1.82, 10.22, 13.77], [4.48, 10.68, 14.61], [0.73, 5.12, 14.61], [0.96, 1.07, 14.72], [4.25, 6.62, 14.72], [0.73, 8.11, 14.82], [4.48, 2.56, 14.82], [1.82, 3.02, 15.66], [3.39, 8.57, 15.66], [2.5, 0.44, 16.23], [2.7, 5.99, 16.23], [1.28, 4.67, 16.31], [3.93, 10.22, 16.31], [0.19, 6.33, 16.8], [5.02, 0.78, 16.8], [1.64, 7.95, 16.86], [3.57, 2.4, 16.86], [0.17, 9.49, 17.25], [5.04, 3.93, 17.25], [2.41, 4.15, 17.89], [2.8, 9.7, 17.89], [1.24, 0.11, 18.32], [3.97, 5.66, 18.32], [2.8, 1.61, 18.75], [2.41, 7.17, 18.75], [5.04, 7.38, 19.39], [0.17, 1.83, 19.39], [3.57, 8.92, 19.77], [1.64, 3.37, 19.77], [5.02, 10.54, 19.83], [0.19, 4.98, 19.83], [3.93, 1.09, 20.33], [1.28, 6.64, 20.33], [2.7, 5.32, 20.4], [2.5, 10.88, 20.4], [3.39, 2.75, 20.98], [1.82, 8.3, 20.98], [4.48, 8.76, 21.81], [0.73, 3.2, 21.81], [0.96, 10.25, 21.92], [4.25, 4.7, 21.92], [0.73, 6.19, 22.03], [4.48, 0.64, 22.03], [1.82, 1.09, 22.86], [3.39, 6.65, 22.86], [2.5, 9.56, 23.48], [2.7, 4.05, 23.51], [1.27, 2.74, 23.49], [3.93, 8.3, 23.49], [0.18, 4.42, 24.05], [5.03, 9.94, 24.02], [1.62, 6.05, 24.04], [3.59, 0.49, 24.01], [0.11, 7.54, 24.54], [5.05, 2.02, 24.46], [2.41, 2.17, 25.13], [2.79, 7.73, 25.17], [1.19, 9.2, 25.57], [3.93, 3.69, 25.51], [2.8, 10.75, 25.9], [2.36, 5.26, 26.01], [5.01, 5.46, 26.84], [0.18, 10.97, 26.58], [3.49, 7.02, 27.09], [1.65, 1.37, 27.03], [4.96, 8.63, 27.26], [0.21, 2.98, 27.06], [3.84, 10.16, 27.33], [1.31, 4.63, 27.5], [2.73, 3.29, 27.58], [2.48, 8.93, 27.65], [3.46, 0.6, 28.24], [2.12, 6.0, 28.49], [0.97, 1.44, 29.33], [4.27, 2.63, 29.04], [0.78, 4.18, 29.34], [4.31, 2.93, 40.67], [0.58, 4.32, 40.64], [1.58, 2.93, 39.39], [3.3, 4.32, 39.36], [4.18, 2.93, 37.9], [0.71, 4.32, 37.9], [1.59, 2.93, 36.46], [3.32, 4.32, 36.46], [4.19, 2.94, 35.01], [0.71, 4.33, 35.01], [1.57, 2.94, 33.57], [3.31, 4.34, 33.55], [4.16, 2.94, 32.13], [0.73, 4.34, 32.09], [1.66, 2.91, 30.77], [3.25, 4.26, 30.72], [4.31, 5.71, 40.67], [0.58, 7.09, 40.64], [1.58, 5.71, 39.39], [3.3, 7.1, 39.36], [4.18, 5.71, 37.9], [0.71, 7.1, 37.9], [1.59, 5.71, 36.46], [3.32, 7.1, 36.46], [4.19, 5.71, 34.99], [0.72, 7.1, 34.99], [1.59, 5.71, 33.54], [3.33, 7.09, 33.54], [4.18, 5.71, 32.04], [0.73, 7.07, 32.03], [1.73, 5.71, 30.62], [3.22, 7.11, 30.8], [4.31, 8.48, 40.67], [0.58, 9.87, 40.64], [1.58, 8.49, 39.39], [3.3, 9.87, 39.36], [4.18, 8.49, 37.9], [0.71, 9.87, 37.9], [1.59, 8.49, 36.46], [3.32, 9.87, 36.46], [4.2, 8.48, 34.99], [0.72, 9.86, 35.0], [1.59, 8.48, 33.53], [3.33, 9.87, 33.56], [4.21, 8.49, 32.05], [0.71, 9.89, 32.08], [1.74, 8.51, 30.76], [3.21, 9.9, 30.8], [4.31, 0.16, 40.67], [0.58, 1.54, 40.64], [1.58, 0.16, 39.39], [3.3, 1.54, 39.36], [4.18, 0.16, 37.9], [0.71, 1.54, 37.9], [1.59, 0.16, 36.46], [3.32, 1.54, 36.46], [4.19, 0.15, 35.01], [0.71, 1.54, 35.02], [1.58, 0.16, 33.57], [3.3, 1.54, 33.58], [4.18, 0.16, 32.1], [0.69, 1.55, 32.14], [1.69, 0.16, 30.76], [3.24, 1.57, 30.85]], "relaxed_positions_A": [[4.79, 1.45, 7.33], [0.75, 3.29, 7.69], [4.37, 4.45, 7.57], [1.75, 5.36, 8.15], [2.9, 10.81, 8.15], [2.58, 2.43, 8.88], [2.7, 7.94, 9.1], [1.39, 6.66, 9.33], [3.88, 1.04, 8.81], [0.24, 8.17, 9.39], [5.13, 2.8, 9.59], [1.64, 9.89, 9.66], [3.66, 4.36, 9.48], [0.02, 0.21, 9.8], [5.15, 5.83, 10.22], [2.48, 6.04, 10.71], [2.74, 0.49, 10.64], [1.26, 2.02, 11.1], [4.03, 7.63, 11.05], [2.82, 3.53, 11.53], [2.41, 9.06, 11.53], [5.1, 9.32, 12.09], [0.19, 3.72, 12.24], [3.56, 10.86, 12.52], [1.63, 5.26, 12.6], [5.03, 1.34, 12.59], [0.19, 6.94, 12.64], [3.93, 3.01, 13.12], [1.28, 8.57, 13.12], [2.7, 7.25, 13.2], [2.5, 1.69, 13.2], [3.39, 4.67, 13.77], [1.82, 10.22, 13.77], [4.48, 10.68, 14.61], [0.73, 5.12, 14.61], [0.96, 1.07, 14.72], [4.25, 6.62, 14.72], [0.73, 8.11, 14.82], [4.48, 2.56, 14.82], [1.82, 3.02, 15.66], [3.39, 8.57, 15.66], [2.5, 0.44, 16.23], [2.7, 5.99, 16.23], [1.28, 4.67, 16.31], [3.93, 10.22, 16.31], [0.19, 6.33, 16.8], [5.02, 0.78, 16.8], [1.64, 7.95, 16.86], [3.57, 2.4, 16.86], [0.17, 9.49, 17.25], [5.04, 3.93, 17.25], [2.41, 4.15, 17.89], [2.8, 9.7, 17.89], [1.24, 0.11, 18.32], [3.97, 5.66, 18.32], [2.8, 1.61, 18.75], [2.41, 7.17, 18.75], [5.04, 7.38, 19.39], [0.17, 1.83, 19.39], [3.57, 8.92, 19.77], [1.64, 3.37, 19.77], [5.02, 10.54, 19.83], [0.19, 4.98, 19.83], [3.93, 1.09, 20.33], [1.28, 6.64, 20.33], [2.7, 5.32, 20.4], [2.5, 10.88, 20.4], [3.39, 2.75, 20.98], [1.82, 8.3, 20.98], [4.48, 8.76, 21.81], [0.73, 3.2, 21.81], [0.96, 10.25, 21.92], [4.25, 4.7, 21.92], [0.73, 6.19, 22.03], [4.48, 0.64, 22.03], [1.82, 1.09, 22.86], [3.39, 6.65, 22.86], [2.5, 9.55, 23.34], [2.69, 4.09, 23.44], [1.27, 2.73, 23.51], [3.91, 8.32, 23.51], [0.18, 4.43, 24.0], [4.99, 9.93, 24.09], [1.6, 6.09, 24.02], [3.48, 0.41, 24.09], [0.06, 7.53, 24.58], [5.0, 2.0, 24.4], [2.39, 2.23, 25.05], [2.71, 7.81, 25.17], [1.07, 9.26, 25.76], [3.93, 3.71, 25.4], [2.5, 10.76, 25.77], [2.37, 5.25, 25.87], [4.98, 5.42, 26.7], [0.19, 10.84, 27.21], [3.54, 7.05, 26.98], [1.74, 1.2, 26.95], [5.1, 8.38, 27.44], [0.29, 2.96, 26.84], [4.26, 9.88, 28.41], [1.31, 4.57, 27.28], [2.79, 3.27, 27.43], [2.68, 8.78, 28.15], [3.25, 0.48, 28.34], [2.1, 6.01, 28.26], [1.07, 1.63, 29.12], [4.35, 2.53, 28.74], [0.78, 4.22, 29.1], [4.56, 3.01, 40.34], [0.83, 4.4, 40.31], [1.83, 3.02, 39.06], [3.55, 4.4, 39.03], [4.43, 3.02, 37.57], [0.96, 4.4, 37.56], [1.84, 3.02, 36.13], [3.57, 4.4, 36.13], [4.43, 3.02, 34.7], [0.95, 4.41, 34.7], [1.81, 3.02, 33.27], [3.54, 4.42, 33.26], [4.39, 3.03, 31.86], [0.93, 4.44, 31.82], [1.79, 3.01, 30.5], [3.4, 4.33, 30.47], [4.56, 5.79, 40.34], [0.83, 7.18, 40.31], [1.83, 5.79, 39.06], [3.55, 7.18, 39.03], [4.43, 5.79, 37.57], [0.96, 7.18, 37.56], [1.84, 5.79, 36.13], [3.57, 7.18, 36.13], [4.44, 5.8, 34.68], [0.96, 7.19, 34.67], [1.83, 5.8, 33.24], [3.57, 7.19, 33.21], [4.39, 5.8, 31.75], [0.99, 7.19, 31.69], [1.91, 5.74, 30.32], [3.45, 7.15, 30.47], [4.56, 8.57, 40.34], [0.83, 9.95, 40.31], [1.83, 8.57, 39.06], [3.55, 9.95, 39.03], [4.43, 8.57, 37.57], [0.96, 9.95, 37.56], [1.84, 8.57, 36.13], [3.57, 9.96, 36.13], [4.45, 8.57, 34.66], [0.96, 9.95, 34.67], [1.85, 8.57, 33.2], [3.58, 9.94, 33.21], [4.46, 8.56, 31.7], [0.99, 9.96, 31.72], [1.94, 8.62, 30.27], [3.57, 10.01, 30.37], [4.56, 0.24, 40.34], [0.83, 1.62, 40.31], [1.83, 0.24, 39.06], [3.55, 1.62, 39.03], [4.43, 0.24, 37.57], [0.96, 1.63, 37.56], [1.84, 0.24, 36.13], [3.57, 1.63, 36.13], [4.44, 0.23, 34.68], [0.95, 1.62, 34.7], [1.83, 0.23, 33.24], [3.55, 1.61, 33.28], [4.43, 0.25, 31.78], [0.92, 1.6, 31.85], [1.87, 0.26, 30.36], [3.39, 1.69, 30.64]], "largest_force_eV_per_A": 0.205}, "notes_on_the_results": {"warnings": ["Lu₂WO₆'s bare levels, and so the dipole, are those of its partly filled plane, and may be far from a real surface's. So may the line-up, where the crystals hardly bond.", "Relaxation hadn't settled in the joined cell (0.20 eV/Å)."]}, "run_times": ["structure search with the learned potential PET-MAD and D3 (172 atoms): 687 s on 16 vCPUs (AMD EPYC).", "r²SCAN+rVV10 potentials and edges of a bulk crystal in our DFT code (36 atoms): 31 s on 16 vCPUs (AMD EPYC).", "HSE06 band edges of a bulk crystal in our DFT code (36 atoms): 98 s on 60 vCPUs (AMD EPYC).", "r²SCAN+rVV10 relaxation of a slab in our DFT code, 8 runs (108 to 172 atoms): 530 to 6,610 s each on 16 vCPUs (AMD EPYC, Intel Xeon).", "r²SCAN+rVV10 single point of a slab in our DFT code, 2 runs (172 atoms): 994 to 1,420 s each on 60 vCPUs (Intel Xeon).", "r²SCAN+rVV10 single point of a slab in our DFT code, 2 runs (108 atoms): 669 to 1,651 s each on 16 vCPUs (Intel Xeon).", "r²SCAN+rVV10 relaxation of a slab in our DFT code (64 atoms): 69 s on 16 vCPUs (AMD EPYC).", "r²SCAN+rVV10 single point of a slab in our DFT code (64 atoms): 43 s on 16 vCPUs (AMD EPYC)."]}